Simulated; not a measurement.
{"material": "Pbcn Rh₂O₃(010) on Ia-3 Gd₂O₃(110)", "family": "junctions of semiconductors and insulators", "design": {"substrate": "Gd2O3", "film": "Rh2O3", "fit": 1}, "method": "One abrupt interface between two stoichiometric slabs in vacuum, at 0 K, with the film strained to the substrate. Indices are on the axes of each space group's standard setting. Each crystal was relaxed beforehand in r²SCAN+rVV10 in VASP. The learned potential PET-MAD ranked its faces and endings, and with D3 chose the arrangement, and but for magnetic metals and some other magnets set the film's thinning and inner displacements and each slab's far face, which DFT holds as they are. r²SCAN+rVV10 in our DFT code (PAW, 480 eV, dipole correction) relaxed up to 6 Å on each side of the interface, and the same atoms of each slab alone, for up to three pairs of endings. The values are those of the pair with the highest work of separation less the cost of its two cuts, which is the potential's less what the bare slabs gain in DFT. Band edges are those of the unstrained bulk crystals in HSE06, plus any spin–orbit shift from r²SCAN in VASP, lined up by the atoms' potentials in each slab's middle, and followed to the interface along any field there.", "check_against_measurements": {"summary": "The valence offsets were compared with published measurements on 103 pairs, whatever face was measured, and the conduction offsets on 40, many of them derived from measured gaps. They were 0.91 and 0.93 eV off (root mean square). Half of the valence offsets were within 0.38 eV, but 19 missed by over 1 eV, and the worst by 3.9 eV. Sorted afterwards, those with a face that is said to be made neutral by a partly filled plane, or with a warning of a field, did no better than predicting no change, and those with a gap of over 6 eV were about 1.2 eV off. The work and the dipole are unchecked. About a fifth of the library was added after this comparison: most of its magnets, ordered alloys and semimetals, every crystal of over 24 atoms, and those with Pr, Nd or a noble gas.", "properties": {"valence offset": {"bar": "missed, with a mean error in a change of 0.92 eV, against a bar of 0.35 and 1.76 for predicting no change", "least_change_taken_as_resolved": "0.95 eV"}, "conduction offset": {"bar": "missed, with a mean error in a change of 0.70 eV, against a bar of 0.35 and 1.42 for predicting no change", "least_change_taken_as_resolved": "0.95 eV"}}}, "known_limit": "Where our DFT code holds a lanthanide's 4f shell in the core, it uses pslibrary's PAW files with an added f projector. That projector was set by agreement with VASP, so a repeat in VASP isn't wholly independent.", "warnings": ["The 4f electrons of Gd are held in the core, as for a trivalent atom, by pslibrary's PAW files with an added f projector that was set by agreement with VASP.", "Only those faces of Gd₂O₃ that have small cells were tried, so it may have one of lower energy.", "Nothing tests how far the two crystals would react in time, or whether this interface could be grown. Other faces, endings or oxygen contents can give very different values."], "caution": "Some of these results are doubtful; see the notes after them.", "substrate": {"formula": "Gd2O3", "space_group": "Ia-3", "lattice_lengths_A": [10.717, 10.717, 10.717], "face": "(110)", "cells_in_the_ending": 1, "outer_planes_before_relaxing": "Gd₃O₃, GdO₃ at 0.4 Å, GdO₃ at 1.9 Å, Gd₃O₂ at 2.2 Å", "on_the_relaxed_bare_face": "each element's outermost atom lies at a depth of 0.0 Å for O and 0.0 Å for Gd", "hse06_gap_eV": 5.39, "r2scan_rvv10_gap_without_spin_orbit_coupling_eV": 4.34, "spin_orbit_coupling_included": true, "bare_ionisation_energy_eV": 5.69, "bare_electron_affinity_eV": 0.29}, "film": {"formula": "Rh2O3", "space_group": "Pbcn", "lattice_lengths_A": [7.244, 5.177, 5.38], "face": "(010)", "cells_in_the_ending": 1, "outer_planes_before_relaxing": "O₃, Rh₄ at 1.0 Å, O₃ at 1.9 Å, O₃ at 2.8 Å", "on_the_relaxed_bare_face": "each element's outermost atom lies at a depth of 0.0 Å for O and 0.9 Å for Rh", "note": "The lattice lengths are the unstrained crystal's, and the bare levels the strained film's.", "hse06_gap_eV": 2.56, "r2scan_rvv10_gap_without_spin_orbit_coupling_eV": 0.99, "spin_orbit_coupling_included": true, "bare_ionisation_energy_eV": 7.14, "bare_electron_affinity_eV": 4.57}, "fit": "2 cells of Rh₂O₃(010) on 1 of Gd₂O₃(110), with [10-1] along [1-1-1], in 81.2 Å² and 280 atoms; the film is strained by +4.6% and −0.4% in the plane and −1.3% along its normal", "values": {"valence_offset_eV": 0.67, "conduction_offset_eV": -2.16, "work_of_separation_J_per_m2": 1.99, "shortest_distance_across_A": 2.08, "interface_dipole_eV": 2.12, "alignment": "straddling (type I), with the lower conduction edge in Rh₂O₃ and the higher valence edge in Rh₂O₃"}, "standard_errors": {}, "definitions": {"valence_offset_eV": "The film's valence edge less the substrate's.", "conduction_offset_eV": "The film's conduction edge less the substrate's.", "work_of_separation_J_per_m2": "The energy to part the interface into two relaxed slabs, with the film still strained.", "shortest_distance_across_A": "The shortest distance between an atom of the substrate and one of the film.", "interface_dipole_eV": "How far joining raises the film's levels against the substrate's, from where a common vacuum level puts them."}, "search": ["the learned potential PET-MAD, with D3's dispersion, relaxed 32 placings of 2 pairs of endings, and has a work of separation of 1.82 J/m² for this one", "Gd₂O₃ ends, before relaxing and in one cell of its face, in Gd₃O₃, GdO₃ at 0.4 Å, GdO₃ at 1.9 Å, Gd₃O₂ at 2.2 Å", "Rh₂O₃ ends, before relaxing and in one cell of its face, in O₃, Rh₄ at 1.0 Å, O₃ at 1.9 Å, O₃ at 2.8 Å", "the potential has no spin, and was given Y in place of Gd"], "other_endings": ["in the same DFT with Gd₂O₃ ending in GdO₃, Gd₃O₂ at 0.4 Å, O at 0.6 Å, Gd₃O₃ at 2.1 Å, which ranks 0.12 J/m² behind: valence offset +0.70 eV, conduction offset −2.12 eV, dipole +1.95 eV and work of separation 1.88 J/m², with a bare ionisation energy of 5.90 eV for Gd₂O₃ and Rh–O nearest across (its joined cell's furthest atom, of O, moved 1.05 Å; less sure, for a field in a slab, next to no gap in the joined cell and states deep in a bare slab's gap)"], "bonding": "shortest distance across 2.08 Å (Rh–O, the film's atom first); contacts within 1.17 times their covalent radii and 0.7 Å of both atoms' shortest: Rh–O 7.4 per nm² at 2.08–2.29 Å, O–Gd 9.9 per nm² at 2.15–2.72 Å, Rh–Gd 1.2 per nm² at 2.86 Å", "structure": {"cell_A": [[9.281, 0.0, 0.0], [-3.094, 8.75, 0.0], [0.0, 0.0, 53.76]], "symbols": "O Gd O O Gd Gd O O Gd O Gd O O O Gd Gd O O O Gd O Gd O O Gd Gd O O Gd O Gd O O O Gd Gd O O O Gd O Gd O O Gd Gd O O Gd O Gd O O O Gd Gd O O O Gd O Gd O O Gd Gd O O Gd O Gd O O O Gd Gd O O O Gd O Gd O O Gd Gd O O Gd O Gd O O O Gd Gd O O O Gd O O O Rh Rh Rh Rh O O O O O O Rh Rh Rh Rh O O O O O O Rh Rh Rh Rh O O O O O O Rh Rh Rh Rh O O O O O O Rh Rh Rh Rh O O O O O O Rh Rh Rh Rh O O O O O O Rh Rh Rh Rh O O O O O O Rh Rh Rh Rh O O O O O O Rh Rh Rh Rh O O O O O O Rh Rh Rh Rh O O O O O O Rh Rh Rh Rh O O O O O O Rh Rh Rh Rh O O O O O O Rh Rh Rh Rh O O O O O O Rh Rh Rh Rh O O O O O O Rh Rh Rh Rh O O O O O O Rh Rh Rh Rh O O O O O O Rh Rh Rh Rh O O O O O O Rh Rh Rh Rh O O O", "substrate_atoms": 100, "positions_from_the_learned_potential_A": [[0.88, 4.3, 6.53], [4.34, 0.21, 6.73], [3.85, 2.33, 6.59], [6.72, 5.98, 6.76], [1.56, 2.26, 6.9], [4.66, 6.6, 6.92], [2.48, 7.08, 6.81], [-0.64, 2.02, 7.1], [-1.24, 4.23, 7.06], [2.29, 0.02, 7.13], [1.75, 5.41, 8.22], [5.31, 7.93, 8.43], [5.32, 0.85, 8.51], [4.09, 5.29, 8.5], [4.47, 3.04, 8.6], [-1.75, 7.35, 8.51], [6.68, 3.42, 8.73], [2.13, 3.16, 8.8], [-0.47, 5.47, 8.75], [7.56, 1.28, 8.83], [-0.74, 8.64, 10.15], [4.43, 6.73, 10.27], [2.1, 6.54, 10.23], [-0.47, 2.34, 10.4], [-1.54, 4.38, 10.48], [4.63, 0.0, 10.5], [6.66, 6.42, 10.55], [4.1, 2.22, 10.72], [1.75, 2.04, 10.71], [6.93, 0.08, 10.8], [-1.35, 7.52, 12.08], [6.68, 3.27, 12.16], [4.1, 5.64, 12.17], [-0.49, 5.32, 12.25], [1.74, 5.74, 12.32], [7.93, 1.37, 12.32], [2.08, 3.5, 12.39], [0.86, 7.94, 12.48], [0.86, 0.82, 12.49], [4.45, 3.42, 12.56], [3.95, 8.74, 13.9], [7.54, 4.51, 13.98], [-2.35, 6.8, 13.99], [3.83, 1.87, 14.12], [4.64, 6.56, 14.22], [1.55, 2.19, 14.22], [-0.74, 2.5, 14.31], [2.35, 6.32, 14.44], [1.74, 8.61, 14.45], [5.33, 4.38, 14.54], [7.93, 0.96, 15.87], [2.24, 3.55, 15.95], [-0.86, 5.19, 15.96], [1.01, 0.88, 16.04], [-1.74, 7.38, 16.11], [4.45, 3.01, 16.11], [0.49, 7.81, 16.18], [5.18, 7.49, 16.26], [5.7, 1.11, 16.28], [1.35, 5.61, 16.35], [5.45, 4.3, 17.69], [1.35, 2.32, 17.77], [8.27, 2.14, 17.78], [2.6, 6.7, 17.91], [4.64, 0.0, 18.01], [-1.55, 4.38, 18.01], [3.58, 2.05, 18.1], [-2.08, 6.61, 18.23], [4.83, 6.43, 18.24], [0.74, 4.45, 18.33], [4.85, 3.13, 19.69], [0.47, 7.68, 19.73], [0.98, 1.28, 19.73], [5.68, 0.92, 19.75], [7.9, 1.36, 19.84], [1.73, 5.72, 19.87], [5.19, 7.89, 19.92], [7.11, 3.56, 19.93], [3.93, 5.2, 19.98], [-1.78, 7.83, 20.05], [0.76, 4.43, 21.52], [4.38, 0.13, 21.45], [3.57, 2.26, 21.36], [6.91, 6.17, 21.58], [1.44, 2.18, 21.87], [4.61, 6.56, 21.74], [2.38, 7.0, 21.8], [8.6, 1.85, 21.94], [7.76, 4.04, 21.96], [-0.91, 8.7, 22.09], [1.81, 5.4, 23.34], [5.23, 7.8, 23.68], [5.13, 0.42, 24.18], [4.02, 4.94, 22.92], [4.38, 2.96, 23.33], [-1.67, 7.16, 23.38], [6.16, 2.49, 22.26], [1.94, 3.25, 23.93], [-1.16, 4.92, 24.1], [7.35, 1.07, 23.57], [2.04, 2.43, 47.23], [3.81, 0.33, 46.96], [6.47, 0.15, 46.96], [5.18, 1.64, 46.27], [2.0, 7.6, 46.28], [5.01, 5.17, 46.34], [5.27, 8.43, 46.34], [4.11, 3.34, 45.67], [-0.02, 1.52, 45.67], [6.69, 2.43, 45.27], [5.14, 0.24, 44.76], [4.68, 8.1, 44.45], [2.51, 1.12, 44.46], [3.8, 6.31, 43.78], [3.39, 2.92, 43.78], [6.68, 1.01, 43.75], [6.7, 3.84, 43.75], [8.06, 2.39, 43.05], [5.32, 2.46, 43.04], [3.59, 4.61, 42.75], [2.05, 2.43, 42.21], [3.76, 0.28, 41.91], [6.52, 0.2, 41.9], [5.16, 1.65, 41.19], [2.03, 7.58, 41.2], [4.92, 5.11, 41.19], [5.36, 8.5, 41.19], [4.1, 3.33, 40.48], [0.0, 1.52, 40.48], [6.69, 2.43, 40.19], [5.14, 0.24, 39.64], [4.65, 8.08, 39.35], [2.55, 1.15, 39.35], [3.81, 6.31, 38.64], [3.37, 2.92, 38.64], [6.67, 1.02, 38.64], [6.71, 3.84, 38.64], [8.07, 2.38, 37.93], [5.31, 2.47, 37.93], [3.59, 4.61, 37.63], [2.05, 2.43, 37.09], [3.76, 0.28, 36.8], [6.52, 0.2, 36.8], [5.16, 1.65, 36.09], [2.03, 7.58, 36.09], [4.92, 5.11, 36.09], [5.36, 8.5, 36.08], [4.1, 3.33, 35.38], [0.0, 1.52, 35.38], [6.69, 2.43, 35.08], [5.14, 0.24, 34.54], [4.65, 8.08, 34.24], [2.55, 1.15, 34.24], [3.81, 6.31, 33.53], [3.37, 2.92, 33.53], [6.67, 1.02, 33.53], [6.71, 3.84, 33.53], [8.07, 2.38, 32.82], [5.31, 2.47, 32.82], [3.59, 4.61, 32.52], [2.05, 2.43, 31.99], [3.76, 0.28, 31.69], [6.52, 0.2, 31.69], [5.16, 1.65, 30.98], [2.03, 7.58, 30.98], [4.92, 5.11, 30.98], [5.36, 8.5, 30.98], [4.1, 3.33, 30.27], [0.0, 1.52, 30.27], [6.7, 2.41, 29.96], [5.15, 0.24, 29.42], [4.65, 8.08, 29.12], [2.53, 1.14, 29.13], [3.79, 6.34, 28.43], [3.37, 2.91, 28.44], [6.68, 1.0, 28.39], [6.71, 3.84, 28.42], [8.05, 2.43, 27.67], [5.31, 2.44, 27.75], [3.54, 4.64, 27.46], [2.03, 2.42, 26.91], [3.69, 0.29, 26.56], [6.54, 0.15, 26.5], [5.17, 1.61, 25.92], [1.95, 7.62, 25.76], [4.89, 5.11, 25.98], [5.41, 8.42, 25.81], [4.13, 3.32, 25.45], [-0.13, 1.49, 25.1], [6.55, 2.58, 24.96], [5.13, 6.8, 47.23], [6.9, 4.71, 46.96], [0.28, 4.52, 46.96], [-1.01, 6.01, 46.27], [-1.09, 3.22, 46.28], [1.91, 0.8, 46.34], [2.18, 4.06, 46.34], [-2.08, 7.71, 45.67], [3.08, 5.89, 45.67], [0.5, 6.8, 45.27], [-1.05, 4.61, 44.76], [1.58, 3.73, 44.45], [5.6, 5.5, 44.46], [0.7, 1.93, 43.78], [6.48, 7.3, 43.78], [0.49, 5.39, 43.75], [0.51, 8.22, 43.75], [1.87, 6.76, 43.05], [-0.87, 6.84, 43.04], [0.5, 0.24, 42.75], [5.14, 6.8, 42.21], [6.86, 4.66, 41.91], [0.33, 4.57, 41.9], [-1.03, 6.02, 41.19], [-1.06, 3.21, 41.2], [1.83, 0.73, 41.19], [2.27, 4.12, 41.19], [-2.09, 7.71, 40.48], [3.1, 5.89, 40.48], [0.5, 6.8, 40.19], [-1.05, 4.61, 39.64], [1.55, 3.71, 39.35], [5.64, 5.52, 39.35], [0.72, 1.93, 38.64], [6.47, 7.29, 38.64], [0.49, 5.39, 38.64], [0.52, 8.21, 38.64], [1.88, 6.76, 37.93], [-0.87, 6.85, 37.93], [0.5, 0.24, 37.63], [5.14, 6.8, 37.09], [6.86, 4.66, 36.8], [0.33, 4.57, 36.8], [-1.03, 6.02, 36.09], [-1.06, 3.21, 36.09], [1.83, 0.73, 36.09], [2.27, 4.12, 36.08], [-2.09, 7.71, 35.38], [3.1, 5.89, 35.38], [0.5, 6.8, 35.08], [-1.05, 4.61, 34.54], [1.55, 3.71, 34.24], [5.64, 5.52, 34.24], [0.72, 1.93, 33.53], [6.47, 7.29, 33.53], [0.49, 5.39, 33.53], [0.52, 8.21, 33.53], [1.88, 6.76, 32.82], [-0.87, 6.85, 32.82], [0.5, 0.24, 32.52], [5.14, 6.8, 31.99], [6.86, 4.66, 31.69], [0.33, 4.57, 31.69], [-1.03, 6.02, 30.98], [-1.06, 3.21, 30.98], [1.83, 0.73, 30.98], [2.27, 4.12, 30.98], [-2.09, 7.71, 30.27], [3.1, 5.89, 30.27], [0.51, 6.79, 29.96], [-1.04, 4.62, 29.43], [1.55, 3.7, 29.13], [5.64, 5.53, 29.13], [0.7, 1.95, 28.43], [6.47, 7.29, 28.42], [0.5, 5.37, 28.39], [0.52, 8.2, 28.4], [1.85, 6.79, 27.65], [-0.85, 6.81, 27.71], [0.43, 0.26, 27.42], [5.15, 6.8, 26.9], [6.84, 4.69, 26.6], [0.37, 4.53, 26.5], [-0.95, 5.99, 25.86], [-1.14, 3.24, 25.83], [1.79, 0.75, 25.95], [2.3, 4.04, 25.86], [-2.03, 7.71, 25.4], [3.03, 5.88, 25.22], [0.46, 6.82, 24.71]], "relaxed_positions_A": [[0.88, 4.3, 6.53], [4.34, 0.21, 6.73], [3.85, 2.33, 6.59], [6.72, 5.98, 6.76], [1.56, 2.26, 6.9], [4.66, 6.6, 6.92], [2.48, 7.08, 6.81], [-0.64, 2.02, 7.1], [-1.24, 4.23, 7.06], [2.29, 0.02, 7.13], [1.75, 5.41, 8.22], [5.31, 7.93, 8.43], [5.32, 0.85, 8.51], [4.09, 5.29, 8.5], [4.47, 3.04, 8.6], [-1.75, 7.35, 8.51], [6.68, 3.42, 8.73], [2.13, 3.16, 8.8], [-0.47, 5.47, 8.75], [7.56, 1.28, 8.83], [-0.74, 8.64, 10.15], [4.43, 6.73, 10.27], [2.1, 6.54, 10.23], [-0.47, 2.34, 10.4], [-1.54, 4.38, 10.48], [4.63, 0.0, 10.5], [6.66, 6.42, 10.55], [4.1, 2.22, 10.72], [1.75, 2.04, 10.71], [6.93, 0.08, 10.8], [-1.35, 7.52, 12.08], [6.68, 3.27, 12.16], [4.1, 5.64, 12.17], [-0.49, 5.32, 12.25], [1.74, 5.74, 12.32], [7.93, 1.37, 12.32], [2.08, 3.5, 12.39], [0.86, 7.94, 12.48], [0.86, 0.82, 12.49], [4.45, 3.42, 12.56], [3.95, 8.74, 13.9], [7.54, 4.51, 13.98], [-2.35, 6.8, 13.99], [3.83, 1.87, 14.12], [4.64, 6.56, 14.22], [1.55, 2.19, 14.22], [-0.74, 2.5, 14.31], [2.35, 6.32, 14.44], [1.74, 8.61, 14.45], [5.33, 4.38, 14.54], [7.93, 0.96, 15.87], [2.24, 3.55, 15.95], [-0.86, 5.19, 15.96], [1.01, 0.88, 16.04], [-1.74, 7.38, 16.11], [4.45, 3.01, 16.11], [0.49, 7.81, 16.18], [5.18, 7.49, 16.26], [5.7, 1.11, 16.28], [1.35, 5.61, 16.35], [5.45, 4.3, 17.69], [1.35, 2.32, 17.77], [8.27, 2.14, 17.78], [2.6, 6.7, 17.91], [4.64, 0.0, 18.01], [-1.55, 4.38, 18.01], [3.58, 2.05, 18.1], [-2.08, 6.61, 18.23], [4.83, 6.43, 18.24], [0.74, 4.45, 18.33], [4.84, 3.13, 19.71], [0.5, 7.67, 19.79], [0.98, 1.28, 19.78], [5.68, 0.92, 19.77], [7.9, 1.36, 19.87], [1.72, 5.72, 19.91], [5.19, 7.87, 19.96], [7.11, 3.57, 19.98], [3.92, 5.21, 20.03], [-1.76, 7.82, 20.1], [0.72, 4.42, 21.6], [4.42, 0.16, 21.51], [3.55, 2.29, 21.38], [6.92, 6.15, 21.65], [1.43, 2.18, 21.95], [4.62, 6.55, 21.79], [2.38, 6.99, 21.9], [8.58, 1.8, 22.01], [7.73, 4.0, 22.05], [-0.89, 8.71, 22.16], [1.79, 5.39, 23.44], [5.27, 7.73, 23.79], [5.1, 0.39, 24.29], [4.0, 4.91, 22.99], [4.36, 2.9, 23.42], [-1.65, 7.17, 23.48], [6.11, 2.34, 22.27], [1.94, 3.19, 24.03], [-1.15, 4.85, 24.24], [7.35, 1.0, 23.67], [2.05, 2.44, 47.31], [3.82, 0.35, 47.03], [6.49, 0.16, 47.03], [5.19, 1.65, 46.34], [2.02, 7.61, 46.35], [5.02, 5.19, 46.41], [5.29, 8.45, 46.41], [4.12, 3.35, 45.74], [-0.0, 1.53, 45.74], [6.7, 2.44, 45.34], [5.15, 0.25, 44.83], [4.69, 8.12, 44.53], [2.52, 1.14, 44.53], [3.81, 6.32, 43.86], [3.4, 2.94, 43.86], [6.69, 1.03, 43.82], [6.71, 3.86, 43.82], [8.07, 2.4, 43.12], [5.33, 2.48, 43.12], [3.61, 4.63, 42.82], [2.06, 2.44, 42.29], [3.78, 0.3, 41.98], [6.53, 0.21, 41.98], [5.17, 1.66, 41.27], [2.04, 7.6, 41.27], [4.94, 5.12, 41.27], [5.38, 8.51, 41.27], [4.11, 3.35, 40.56], [0.02, 1.53, 40.56], [6.7, 2.44, 40.26], [5.16, 0.25, 39.72], [4.66, 8.1, 39.42], [2.56, 1.16, 39.42], [3.83, 6.32, 38.72], [3.39, 2.93, 38.72], [6.69, 1.03, 38.71], [6.72, 3.85, 38.71], [8.08, 2.4, 38.0], [5.33, 2.48, 38.0], [3.61, 4.63, 37.71], [2.06, 2.44, 37.17], [3.78, 0.3, 36.87], [6.53, 0.21, 36.87], [5.17, 1.66, 36.16], [2.04, 7.6, 36.16], [4.94, 5.12, 36.16], [5.38, 8.51, 36.16], [4.11, 3.35, 35.45], [0.02, 1.53, 35.45], [6.7, 2.44, 35.16], [5.16, 0.25, 34.61], [4.66, 8.1, 34.31], [2.56, 1.16, 34.32], [3.83, 6.32, 33.61], [3.39, 2.93, 33.61], [6.69, 1.03, 33.6], [6.72, 3.85, 33.61], [8.08, 2.4, 32.9], [5.33, 2.48, 32.89], [3.61, 4.63, 32.6], [2.06, 2.44, 32.06], [3.78, 0.3, 31.76], [6.53, 0.21, 31.76], [5.17, 1.66, 31.05], [2.04, 7.6, 31.06], [4.94, 5.12, 31.05], [5.38, 8.51, 31.05], [4.11, 3.35, 30.34], [0.02, 1.53, 30.34], [6.71, 2.43, 30.05], [5.16, 0.25, 29.49], [4.66, 8.11, 29.21], [2.55, 1.16, 29.21], [3.81, 6.36, 28.51], [3.38, 2.93, 28.52], [6.69, 1.02, 28.47], [6.72, 3.85, 28.51], [8.06, 2.43, 27.75], [5.31, 2.46, 27.83], [3.55, 4.67, 27.55], [2.04, 2.45, 26.99], [3.7, 0.31, 26.67], [6.53, 0.17, 26.59], [5.16, 1.63, 26.0], [1.95, 7.63, 25.85], [4.9, 5.14, 26.08], [5.42, 8.44, 25.92], [4.12, 3.35, 25.56], [-0.11, 1.49, 25.17], [6.54, 2.59, 25.02], [5.15, 6.82, 47.31], [6.92, 4.72, 47.03], [0.3, 4.54, 47.03], [-0.99, 6.02, 46.34], [-1.08, 3.24, 46.35], [1.93, 0.81, 46.41], [2.19, 4.07, 46.41], [-2.06, 7.73, 45.74], [3.09, 5.91, 45.74], [0.51, 6.82, 45.34], [-1.03, 4.63, 44.83], [1.6, 3.74, 44.53], [5.62, 5.51, 44.53], [0.72, 1.94, 43.86], [6.5, 7.31, 43.86], [0.5, 5.4, 43.82], [0.52, 8.23, 43.82], [1.88, 6.78, 43.12], [-0.85, 6.85, 43.12], [0.51, 0.25, 42.82], [5.16, 6.82, 42.29], [6.87, 4.67, 41.98], [0.35, 4.59, 41.98], [-1.01, 6.04, 41.27], [-1.05, 3.22, 41.27], [1.84, 0.75, 41.27], [2.28, 4.14, 41.27], [-2.08, 7.72, 40.56], [3.11, 5.91, 40.56], [0.52, 6.82, 40.26], [-1.03, 4.63, 39.72], [1.57, 3.72, 39.42], [5.65, 5.53, 39.42], [0.73, 1.95, 38.72], [6.48, 7.31, 38.72], [0.5, 5.41, 38.71], [0.53, 8.23, 38.71], [1.9, 6.77, 38.0], [-0.86, 6.86, 38.0], [0.51, 0.25, 37.71], [5.16, 6.82, 37.17], [6.87, 4.67, 36.87], [0.35, 4.59, 36.87], [-1.01, 6.04, 36.16], [-1.05, 3.22, 36.16], [1.84, 0.75, 36.16], [2.28, 4.14, 36.16], [-2.08, 7.72, 35.45], [3.11, 5.91, 35.45], [0.52, 6.82, 35.16], [-1.03, 4.63, 34.61], [1.57, 3.72, 34.31], [5.65, 5.53, 34.32], [0.73, 1.95, 33.61], [6.48, 7.31, 33.61], [0.5, 5.41, 33.6], [0.53, 8.23, 33.61], [1.9, 6.77, 32.9], [-0.86, 6.86, 32.89], [0.51, 0.25, 32.6], [5.16, 6.82, 32.06], [6.87, 4.67, 31.76], [0.35, 4.59, 31.76], [-1.01, 6.04, 31.05], [-1.05, 3.22, 31.06], [1.84, 0.75, 31.05], [2.28, 4.14, 31.05], [-2.08, 7.72, 30.34], [3.11, 5.91, 30.34], [0.52, 6.8, 30.04], [-1.02, 4.62, 29.5], [1.55, 3.72, 29.21], [5.65, 5.54, 29.22], [0.71, 1.98, 28.51], [6.48, 7.3, 28.51], [0.5, 5.39, 28.47], [0.53, 8.21, 28.49], [1.87, 6.8, 27.74], [-0.85, 6.83, 27.81], [0.45, 0.28, 27.51], [5.16, 6.83, 26.99], [6.85, 4.71, 26.7], [0.36, 4.55, 26.59], [-0.96, 6.0, 25.96], [-1.15, 3.26, 25.9], [1.8, 0.78, 26.04], [2.3, 4.07, 25.96], [-2.03, 7.73, 25.52], [3.05, 5.9, 25.32], [0.45, 6.82, 24.83]], "largest_force_eV_per_A": 0.078}, "notes_on_the_results": {"warnings": ["Alone, the slab of Rh₂O₃ has states deep in its gap, as a face that isn't fully reconstructed does. Its bare levels, the dipole and the work may therefore be far from a real surface's, and so may the line-up where the crystals hardly bond.", "The joined cell has next to no gap in r²SCAN, so the offsets depend on how the states there are filled.", "The joined cell has rearranged, moving an atom of O in Gd₂O₃ by 1.9 Å, and another search could end elsewhere."]}, "run_times": ["structure search with the learned potential PET-MAD and D3 (280 atoms): 798 s on 16 vCPUs (Intel Xeon).", "r²SCAN+rVV10 potentials and edges of a bulk crystal in our DFT code (40 atoms): 15 s on 16 vCPUs (AMD EPYC).", "HSE06 band edges of a bulk crystal in our DFT code (40 atoms): 206 s on 60 vCPUs (AMD EPYC).", "r²SCAN+rVV10 potentials and edges of a bulk crystal in our DFT code (20 atoms): 10 s on 16 vCPUs (AMD EPYC).", "HSE06 band edges of a bulk crystal in our DFT code (20 atoms): 6 s on 60 vCPUs (AMD EPYC).", "r²SCAN+rVV10 relaxation of a slab in our DFT code, 5 runs (100 to 280 atoms): 186 to 9,271 s each on 16 vCPUs (AMD EPYC, Intel Xeon).", "r²SCAN+rVV10 single point of a slab in our DFT code, 2 runs (280 atoms): 4,917 to 5,541 s each on 60 vCPUs (Intel Xeon).", "r²SCAN+rVV10 single point of a slab in our DFT code, 2 runs (100 atoms): 333 to 517 s each on 16 vCPUs (AMD EPYC, Intel Xeon).", "r²SCAN+rVV10 relaxation of a slab in our DFT code (180 atoms): 246 s on 16 vCPUs (AMD EPYC).", "r²SCAN+rVV10 single point of a slab in our DFT code (180 atoms): 318 s on 16 vCPUs (AMD EPYC)."]}